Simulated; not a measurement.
{"material": "Fm-3m DyH₂(111) on C2/c YNbO₄(22-1)", "family": "metals on semiconductors and insulators", "design": {"substrate": "YNbO4", "film": "DyH2", "fit": 1}, "method": "One abrupt interface between two stoichiometric slabs in vacuum, at 0 K, with the film strained to the substrate. Indices are on the axes of each space group's standard setting. Each crystal was relaxed beforehand in r²SCAN+rVV10 in VASP. The learned potential PET-MAD ranked its faces and endings, and with D3 chose the arrangement, and but for magnetic metals and some other magnets set the film's thinning and inner displacements and each slab's far face, which DFT holds as they are. r²SCAN+rVV10 in our DFT code (PAW, 480 eV, dipole correction) relaxed up to 6 Å on each side of the interface, and the same atoms of each slab alone, for up to three pairs of endings. The values are those of the pair with the highest work of separation less the cost of its two cuts, which is the potential's less what the bare slabs gain in DFT. Band edges are those of the unstrained bulk crystals in HSE06, plus any spin–orbit shift from r²SCAN in VASP, lined up by the atoms' potentials in each slab's middle, and followed to the interface along any field there.", "check_against_measurements": {"summary": "The barriers were compared with published measurements on 249 pairs, whatever face was measured and with a pair's two barriers related by its measured gap, and were 0.45 eV off for electrons and 0.53 for holes (root mean square), with the largest misses on wide gaps. Their differences between two substrates under one metal beat predicting none, though for electrons only narrowly without the gaps of over 5 eV, but those between two metals on one substrate didn't: they were 0.44 eV off against 0.38, though 70% of those measured at 0.2 eV or more had the right sign. The works were compared with those of 62 pairs, mostly from liquid drops on ceramics or glass and then raised by 28% (the median by which the solid metals' calculated surface energies exceed their liquids' measured surface tensions), and were 0.76 J/m² too high on average, most of all on nitrides, SiC and diamond, and their differences were worse than predicting none (1.04 against 0.54 J/m²). The dipole is unchecked. Where two metals' barriers were calculated to differ by 0.65 eV or more, the measured difference was typically a third of that, so a ranking of metals is the calculation's, and may not hold in real contacts. The 25 electron barriers that were calculated at 0.6 eV or less, with 1.5 eV or more for holes, were 0.5 eV too low on average. About a fifth of the library was added after this comparison: most of its magnets, ordered alloys and semimetals, every crystal of over 24 atoms, and those with Pr, Nd or a noble gas. Eleven electron barriers with those metals, seven of them Cr's, were then 0.77 eV off, or 0.43 without Cr on BN, which was 2.2 eV too low. Three more were stopped unfinished.", "properties": {"electron barrier": {"bar": "missed, with an error in a change of substrate of 0.63 eV, against a bar of 0.40 and 1.31 for predicting no change", "least_change_taken_as_resolved": "0.65 eV"}, "hole barrier": {"bar": "missed, with an error in a change of substrate of 0.80 eV, against a bar of 0.40 and 1.71 for predicting no change", "least_change_taken_as_resolved": "0.8 eV"}}, "failed": {"a barrier's change between two metals on one substrate": "an error of 0.44 eV, against a bar of 0.40 and 0.38 for predicting no change", "work of separation": "an error in a change of 1.04 J/m², against a bar of 0.45 and 0.54 for predicting no change"}}, "known_limit": "Against measurements of liquid metals on crystals with a gap, this method's works of separation did worse than predicting no change. They are those of ideal, clean faces, and can be many times the measured ones, above all on diamond, SiC and nitrides. Where our DFT code holds a lanthanide's 4f shell in the core, it uses pslibrary's PAW files with an added f projector. That projector was set by agreement with VASP, so a repeat in VASP isn't wholly independent. Our DFT code often warns that a k-mesh, which is shifted off Γ, lacks the crystal's symmetry. For 107 bulk crystals with that warning, the HSE06 gaps were within 0.1 eV of VASP's. Its effect on the slabs is untested.", "warnings": ["The 4f electrons of Dy are held in the core, as for a trivalent atom, by pslibrary's PAW files with an added f projector that was set by agreement with VASP.", "Nothing tests how far the two crystals would react in time, or whether this interface could be grown. Other faces, endings or oxygen contents can give very different values."], "caution": "Some of these results are doubtful; see the notes after them.", "substrate": {"formula": "YNbO4", "space_group": "C2/c", "lattice_lengths_A": [7.042, 10.927, 5.073], "face": "(22-1)", "cells_in_the_ending": 1, "outer_planes_before_relaxing": "O, O₃ at 1.1 Å, Y₂Nb₂ at 1.7 Å, O₃ at 2.3 Å", "on_the_relaxed_bare_face": "each element's outermost atom lies at a depth of 0.0 Å for O, 1.7 Å for Nb and 1.8 Å for Y", "hse06_gap_eV": 5.18, "r2scan_rvv10_gap_without_spin_orbit_coupling_eV": 4.1, "spin_orbit_coupling_included": true, "bare_ionisation_energy_eV": 8.14, "bare_electron_affinity_eV": 2.95}, "film": {"formula": "DyH2", "space_group": "Fm-3m", "lattice_lengths_A": [5.168, 5.168, 5.168], "face": "(111)", "cells_in_the_ending": 1, "outer_planes_before_relaxing": "H, Dy at 0.7 Å, H at 1.5 Å, H at 3.0 Å", "on_the_relaxed_bare_face": "each element's outermost atom lies at a depth of 0.0 Å for H and 0.9 Å for Dy", "note": "The lattice lengths are the unstrained crystal's, and the bare levels the strained film's.", "bare_work_function_eV": 2.85}, "fit": "4 cells of DyH₂(111) on 1 of YNbO₄(22-1), with [1-21] along [1-10], in 49.4 Å² and 132 atoms; the film is strained by +4.6% and +2.0% in the plane and −0.9% along its normal", "values": {"electron_barrier_eV": 0.52, "hole_barrier_eV": 4.67, "work_of_separation_J_per_m2": 1.91, "shortest_distance_across_A": 2.09, "interface_dipole_eV": -0.62}, "standard_errors": {}, "definitions": {"electron_barrier_eV": "The substrate's conduction edge less the Fermi level.", "hole_barrier_eV": "The Fermi level less the substrate's valence edge.", "work_of_separation_J_per_m2": "The energy to part the interface into two relaxed slabs, with the film still strained.", "shortest_distance_across_A": "The shortest distance between an atom of the substrate and one of the film.", "interface_dipole_eV": "How far joining raises the film's levels against the substrate's, from where a common vacuum level puts them."}, "search": ["the learned potential PET-MAD, with D3's dispersion, relaxed 32 placings, and has a work of separation of 2.13 J/m² for this one", "YNbO₄ ends, before relaxing and in one cell of its face, in O, O₃ at 1.1 Å, Y₂Nb₂ at 1.7 Å, O₃ at 2.3 Å", "DyH₂ ends, before relaxing and in one cell of its face, in H, Dy at 0.7 Å, H at 1.5 Å, H at 3.0 Å", "the potential has no spin, and was given Y in place of Dy"], "other_endings": [], "bonding": "shortest distance across 2.09 Å (H–Nb, the film's atom first); contacts within 1.17 times their covalent radii and 0.7 Å of both atoms' shortest: H–Nb 2.0 per nm² at 2.09 Å, H–Y 4.1 per nm² at 2.25–2.30 Å, Dy–O 12.2 per nm² at 2.25–2.45 Å", "structure": {"cell_A": [[6.5, 0.0, 0.0], [-0.169, 7.597, 0.0], [0.0, 0.0, 46.08]], "symbols": "O O O O Nb Y Y Nb O O O O O O O O Nb Y Y Nb O O O O O O O O Nb Y Y Nb O O O O O O O O Nb Y Y Nb O O O O O O O O Nb Y Y Nb O O O O O O O O Nb Y Y Nb O O O O O O O O Nb Y Y Nb O O O O H Dy H H Dy H H Dy H H Dy H H Dy H H Dy H H Dy H H Dy H H Dy H H Dy H H Dy H H Dy H H Dy H H Dy H H Dy H H Dy H", "substrate_atoms": 84, "positions_from_the_learned_potential_A": [[3.99, 3.93, 6.95], [2.47, 6.43, 7.98], [0.16, 4.36, 8.04], [0.07, 0.14, 8.19], [0.79, 6.06, 8.61], [4.32, 0.16, 8.82], [0.88, 2.3, 8.84], [4.34, 4.06, 8.63], [5.13, 2.32, 9.1], [4.9, 5.82, 9.37], [2.62, 3.67, 9.39], [2.35, 0.77, 9.89], [0.95, 5.78, 10.45], [0.58, 2.64, 10.97], [4.81, 0.52, 11.01], [4.57, 3.99, 11.34], [5.34, 2.29, 11.59], [2.25, 4.2, 11.62], [5.52, 6.06, 11.7], [2.49, 0.39, 11.73], [3.14, 6.29, 12.1], [3.09, 2.11, 12.31], [0.78, 0.11, 12.36], [0.33, 4.56, 12.91], [5.57, 2.01, 13.39], [5.12, 6.5, 13.93], [2.81, 4.44, 13.97], [2.77, 0.3, 14.19], [3.39, 6.18, 14.52], [0.4, 0.49, 14.61], [3.68, 2.39, 14.65], [0.52, 4.29, 14.74], [1.32, 2.57, 15.07], [1.1, 6.04, 15.29], [5.29, 3.98, 15.33], [5.01, 0.87, 15.87], [3.58, 5.91, 16.35], [3.3, 2.8, 16.89], [0.99, 0.74, 16.93], [0.77, 4.2, 17.14], [1.57, 2.49, 17.48], [4.91, 4.39, 17.56], [1.69, 6.29, 17.61], [5.2, 0.6, 17.7], [5.83, 6.48, 18.03], [5.78, 2.34, 18.25], [3.47, 0.28, 18.29], [3.02, 4.77, 18.83], [1.76, 2.22, 19.3], [1.31, 6.7, 19.85], [5.5, 4.64, 19.89], [5.45, 0.51, 20.1], [6.08, 6.39, 20.44], [3.09, 0.69, 20.52], [6.37, 2.59, 20.57], [3.21, 4.5, 20.65], [4.0, 2.78, 20.99], [3.79, 6.24, 21.21], [1.48, 4.18, 21.24], [1.2, 1.07, 21.79], [6.26, 6.12, 22.3], [5.96, 3.01, 22.84], [3.62, 0.94, 22.89], [3.44, 4.41, 23.12], [4.24, 2.7, 23.39], [1.07, 4.63, 23.44], [4.37, 6.5, 23.5], [1.41, 0.8, 23.57], [2.01, 6.67, 24.05], [1.91, 2.56, 24.15], [6.17, 0.46, 24.19], [5.66, 4.99, 24.78], [4.41, 2.38, 25.26], [3.96, 7.03, 25.85], [1.59, 4.85, 25.84], [1.65, 0.76, 26.07], [2.23, 6.61, 26.34], [5.83, 0.89, 26.34], [2.48, 2.89, 26.35], [5.84, 4.68, 26.58], [0.16, 2.95, 27.02], [-0.01, 6.44, 27.09], [4.03, 4.41, 27.11], [2.5, 6.61, 28.26], [1.39, 4.69, 39.13], [3.55, 4.69, 38.23], [2.52, 2.78, 37.61], [3.56, 4.68, 36.04], [2.53, 2.78, 35.3], [1.4, 4.67, 34.58], [2.52, 2.78, 33.06], [1.41, 4.66, 32.34], [3.59, 4.65, 31.6], [1.43, 4.63, 30.06], [3.58, 4.67, 29.35], [2.54, 2.66, 28.6], [1.48, 0.89, 39.13], [3.64, 0.9, 38.23], [2.44, 6.58, 37.61], [3.65, 0.89, 36.04], [2.44, 6.58, 35.3], [1.49, 0.87, 34.58], [2.43, 6.56, 33.1], [1.5, 0.84, 32.32], [3.71, 0.93, 31.7], [1.41, 0.93, 30.06], [3.61, 0.79, 29.54], [2.38, 6.83, 30.85], [4.68, 2.79, 39.13], [0.35, 2.79, 38.23], [5.81, 0.88, 37.61], [0.35, 2.79, 36.04], [5.82, 0.88, 35.3], [4.7, 2.77, 34.58], [5.83, 0.87, 33.06], [4.71, 2.78, 32.34], [0.37, 2.76, 31.63], [4.66, 2.77, 30.05], [0.34, 2.74, 29.4], [5.7, 0.87, 28.62], [4.6, 6.59, 39.13], [0.26, 6.59, 38.23], [5.73, 4.68, 37.61], [0.27, 6.58, 36.04], [5.73, 4.68, 35.3], [4.61, 6.57, 34.58], [5.74, 4.69, 33.05], [4.6, 6.56, 32.33], [0.22, 6.53, 31.65], [4.68, 6.53, 30.05], [0.37, 6.56, 29.4], [5.84, 4.67, 28.77]], "relaxed_positions_A": [[3.99, 3.93, 6.95], [2.47, 6.43, 7.98], [0.16, 4.36, 8.04], [0.07, 0.14, 8.19], [0.79, 6.06, 8.61], [4.32, 0.16, 8.82], [0.88, 2.3, 8.84], [4.34, 4.06, 8.63], [5.13, 2.32, 9.1], [4.9, 5.82, 9.37], [2.62, 3.67, 9.39], [2.35, 0.77, 9.89], [0.95, 5.78, 10.45], [0.58, 2.64, 10.97], [4.81, 0.52, 11.01], [4.57, 3.99, 11.34], [5.34, 2.29, 11.59], [2.25, 4.2, 11.62], [5.52, 6.06, 11.7], [2.49, 0.39, 11.73], [3.14, 6.29, 12.1], [3.09, 2.11, 12.31], [0.78, 0.11, 12.36], [0.33, 4.56, 12.91], [5.57, 2.01, 13.39], [5.12, 6.5, 13.93], [2.81, 4.44, 13.97], [2.77, 0.3, 14.19], [3.39, 6.18, 14.52], [0.4, 0.49, 14.61], [3.68, 2.39, 14.65], [0.52, 4.29, 14.74], [1.32, 2.57, 15.07], [1.1, 6.04, 15.29], [5.29, 3.98, 15.33], [5.01, 0.87, 15.87], [3.58, 5.91, 16.35], [3.3, 2.8, 16.89], [0.99, 0.74, 16.93], [0.77, 4.2, 17.14], [1.57, 2.49, 17.48], [4.91, 4.39, 17.56], [1.69, 6.29, 17.61], [5.2, 0.6, 17.7], [5.83, 6.48, 18.03], [5.78, 2.34, 18.25], [3.47, 0.28, 18.29], [3.02, 4.77, 18.83], [1.76, 2.22, 19.3], [1.31, 6.7, 19.85], [5.5, 4.64, 19.89], [5.45, 0.51, 20.1], [6.08, 6.39, 20.44], [3.09, 0.69, 20.52], [6.37, 2.59, 20.57], [3.21, 4.5, 20.65], [4.0, 2.78, 20.99], [3.79, 6.24, 21.21], [1.48, 4.18, 21.24], [1.2, 1.07, 21.79], [6.27, 6.12, 22.26], [5.98, 3.01, 22.81], [3.66, 0.94, 22.86], [3.45, 4.41, 23.08], [4.25, 2.7, 23.4], [1.06, 4.61, 23.49], [4.39, 6.48, 23.56], [1.42, 0.8, 23.6], [2.02, 6.67, 24.0], [1.95, 2.56, 24.14], [6.18, 0.47, 24.17], [5.71, 5.01, 24.78], [4.44, 2.38, 25.23], [3.98, 7.0, 25.82], [1.64, 4.84, 25.82], [1.65, 0.75, 26.01], [2.23, 6.61, 26.34], [5.82, 0.88, 26.36], [2.51, 2.86, 26.39], [5.89, 4.66, 26.65], [0.15, 2.89, 27.01], [0.02, 6.47, 27.11], [4.06, 4.39, 27.14], [2.53, 6.61, 28.26], [1.4, 4.7, 39.06], [3.57, 4.7, 38.16], [2.53, 2.79, 37.54], [3.57, 4.7, 35.97], [2.54, 2.79, 35.23], [1.42, 4.68, 34.51], [2.52, 2.78, 33.02], [1.43, 4.67, 32.28], [3.62, 4.63, 31.6], [1.41, 4.59, 30.0], [3.57, 4.66, 29.33], [2.5, 2.66, 28.63], [1.49, 0.9, 39.06], [3.65, 0.91, 38.16], [2.45, 6.59, 37.54], [3.66, 0.9, 35.97], [2.45, 6.59, 35.23], [1.5, 0.88, 34.51], [2.45, 6.58, 33.06], [1.48, 0.87, 32.29], [3.7, 0.89, 31.64], [1.45, 0.91, 30.0], [3.62, 0.78, 29.49], [2.35, 6.56, 30.79], [4.69, 2.8, 39.06], [0.36, 2.81, 38.16], [5.82, 0.9, 37.54], [0.37, 2.8, 35.97], [5.83, 0.89, 35.23], [4.71, 2.78, 34.51], [5.82, 0.88, 33.01], [4.71, 2.78, 32.28], [0.38, 2.76, 31.62], [4.67, 2.75, 30.0], [0.34, 2.74, 29.37], [5.77, 0.83, 28.66], [4.61, 6.6, 39.06], [0.27, 6.6, 38.16], [5.74, 4.69, 37.54], [0.28, 6.59, 35.97], [5.74, 4.69, 35.23], [4.62, 6.58, 34.51], [5.74, 4.69, 33.01], [4.64, 6.56, 32.3], [0.24, 6.55, 31.64], [4.69, 6.53, 30.0], [0.4, 6.5, 29.37], [5.87, 4.66, 28.74]], "largest_force_eV_per_A": 0.077}, "notes_on_the_results": {"warnings": ["The joined cell has rearranged, moving an atom of H in DyH₂ by 2.2 Å, and another search could end elsewhere."]}, "run_times": ["structure search with the learned potential PET-MAD and D3 (132 atoms): 333 s on 16 vCPUs (AMD EPYC).", "r²SCAN+rVV10 potentials and edges of a bulk crystal in our DFT code (12 atoms): 5 s on 16 vCPUs (AMD EPYC).", "HSE06 band edges of a bulk crystal in our DFT code (12 atoms): 24 s on 16 vCPUs (Intel Xeon).", "r²SCAN+rVV10 relaxation of a slab in our DFT code, 3 runs (48 to 132 atoms): 73 to 353 s each on 16 vCPUs (Intel Xeon).", "r²SCAN+rVV10 single point of a slab in our DFT code, 3 runs (48 to 132 atoms): 65 to 347 s each on 16 vCPUs (Intel Xeon)."]}